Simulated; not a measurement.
{"material": "P6₃/mmc TaS₂(0001) on Fd-3m C(111)", "family": "metals on semiconductors and insulators", "design": {"substrate": "C", "film": "TaS2", "fit": 1}, "method": "One abrupt interface between two stoichiometric slabs in vacuum, at 0 K, with the film strained to the substrate. Indices are on the axes of each space group's standard setting. Each crystal was relaxed beforehand in r²SCAN+rVV10 in VASP. The learned potential PET-MAD ranked its faces and endings, and with D3 chose the arrangement, and but for magnetic metals and some other magnets set the film's thinning and inner displacements and each slab's far face, which DFT holds as they are. r²SCAN+rVV10 in our DFT code (PAW, 480 eV, dipole correction) relaxed up to 6 Å on each side of the interface, and the same atoms of each slab alone, for up to three pairs of endings. The values are those of the pair with the highest work of separation less the cost of its two cuts, which is the potential's less what the bare slabs gain in DFT. Band edges are those of the unstrained bulk crystals in HSE06, plus any spin–orbit shift from r²SCAN in VASP, lined up by the atoms' potentials in each slab's middle, and followed to the interface along any field there.", "check_against_measurements": {"summary": "The barriers were compared with published measurements on 249 pairs, whatever face was measured and with a pair's two barriers related by its measured gap, and were 0.45 eV off for electrons and 0.53 for holes (root mean square), with the largest misses on wide gaps. Their differences between two substrates under one metal beat predicting none, though for electrons only narrowly without the gaps of over 5 eV, but those between two metals on one substrate didn't: they were 0.44 eV off against 0.38, though 70% of those measured at 0.2 eV or more had the right sign. The works were compared with those of 62 pairs, mostly from liquid drops on ceramics or glass and then raised by 28% (the median by which the solid metals' calculated surface energies exceed their liquids' measured surface tensions), and were 0.76 J/m² too high on average, most of all on nitrides, SiC and diamond, and their differences were worse than predicting none (1.04 against 0.54 J/m²). The dipole is unchecked. Where two metals' barriers were calculated to differ by 0.65 eV or more, the measured difference was typically a third of that, so a ranking of metals is the calculation's, and may not hold in real contacts. The 25 electron barriers that were calculated at 0.6 eV or less, with 1.5 eV or more for holes, were 0.5 eV too low on average. About a fifth of the library was added after this comparison: most of its magnets, ordered alloys and semimetals, every crystal of over 24 atoms, and those with Pr, Nd or a noble gas. Eleven electron barriers with those metals, seven of them Cr's, were then 0.77 eV off, or 0.43 without Cr on BN, which was 2.2 eV too low. Three more were stopped unfinished.", "properties": {"electron barrier": {"bar": "missed, with an error in a change of substrate of 0.63 eV, against a bar of 0.40 and 1.31 for predicting no change", "least_change_taken_as_resolved": "0.65 eV"}, "hole barrier": {"bar": "missed, with an error in a change of substrate of 0.80 eV, against a bar of 0.40 and 1.71 for predicting no change", "least_change_taken_as_resolved": "0.8 eV"}}, "failed": {"a barrier's change between two metals on one substrate": "an error of 0.44 eV, against a bar of 0.40 and 0.38 for predicting no change", "work of separation": "an error in a change of 1.04 J/m², against a bar of 0.45 and 0.54 for predicting no change"}}, "known_limit": "Against measurements of liquid metals on crystals with a gap, this method's works of separation did worse than predicting no change. They are those of ideal, clean faces, and can be many times the measured ones, above all on diamond, SiC and nitrides. Our DFT code often warns that a k-mesh, which is shifted off Γ, lacks the crystal's symmetry. For 107 bulk crystals with that warning, the HSE06 gaps were within 0.1 eV of VASP's. Its effect on the slabs is untested.", "warnings": ["Nothing tests how far the two crystals would react in time, or whether this interface could be grown. Other faces, endings or oxygen contents can give very different values."], "caution": "Some of these results are doubtful; see the notes after them.", "substrate": {"formula": "C", "space_group": "Fd-3m", "lattice_lengths_A": [3.559, 3.559, 3.559], "face": "(111)", "cells_in_the_ending": 1, "outer_planes_before_relaxing": "C, C at 0.5 Å, C at 2.1 Å, C at 2.6 Å", "hse06_gap_eV": 5.3, "r2scan_rvv10_gap_without_spin_orbit_coupling_eV": 4.34, "spin_orbit_coupling_included": false, "bare_ionisation_energy_eV": 6.36, "bare_electron_affinity_eV": 1.05}, "film": {"formula": "TaS2", "space_group": "P6_3/mmc", "lattice_lengths_A": [3.322, 3.322, 12.152], "face": "(0001)", "cells_in_the_ending": 1, "outer_planes_before_relaxing": "S, Ta at 1.6 Å", "on_the_relaxed_bare_face": "each element's outermost atom lies at a depth of 0.0 Å for S and 1.6 Å for Ta", "note": "The lattice lengths are the unstrained crystal's, and the bare levels the strained film's.", "bare_work_function_eV": 6.13}, "fit": "4 cells of TaS₂(0001) on 7 of C(111), with [1-210] along [2-31], in 38.4 Å² and 129 atoms; the film is strained by +0.2% and +0.2% in the plane and −0.3% along its normal", "values": {"electron_barrier_eV": 3.32, "hole_barrier_eV": 1.98, "shortest_distance_across_A": 1.92}, "standard_errors": {}, "definitions": {"electron_barrier_eV": "The substrate's conduction edge less the Fermi level.", "hole_barrier_eV": "The Fermi level less the substrate's valence edge.", "shortest_distance_across_A": "The shortest distance between an atom of the substrate and one of the film."}, "search": ["the learned potential PET-MAD, with D3's dispersion, relaxed 32 placings, and has a work of separation of 0.36 J/m² for this one", "C ends, before relaxing and in one cell of its face, in C, C at 0.5 Å, C at 2.1 Å, C at 2.6 Å", "TaS₂ ends, before relaxing and in one cell of its face, in S, Ta at 1.6 Å", "the far face of C, away from the interface, is capped with hydrogen, which the count of atoms includes"], "bonding": "shortest distance across 1.92 Å (S–C, the film's atom first); contacts within 1.17 times their covalent radii and 0.7 Å of both atoms' shortest: S–C 7.8 per nm² at 1.92 Å", "structure": {"cell_A": [[-1.258, 6.538, 0.0], [-5.033, -4.359, 0.0], [0.0, 0.0, 38.4]], "symbols": "C C C C C C C C C C C C C C H C C C C C C C C C C C C C C H C C C C C C C C C C C C C C H C C C C C C C C C C C C C C H C C C C C C C C C C C C C C H C C C C C C C C C C C C C C H C C C C C C C C C C C C C C H S Ta S S Ta S S Ta S S Ta S S Ta S S Ta S S Ta S S Ta S", "substrate_atoms": 105, "positions_from_the_learned_potential_A": [[-2.52, -1.45, 7.86], [-3.77, -0.73, 8.34], [-3.77, -0.73, 9.88], [-3.77, -2.18, 10.39], [-3.77, -2.18, 11.93], [-2.52, -1.45, 12.44], [-2.52, -1.45, 13.99], [-3.77, -0.73, 14.5], [-3.77, -0.73, 16.04], [-3.77, -2.18, 16.55], [-3.78, -2.18, 18.11], [-2.51, -1.45, 18.6], [-2.53, -1.46, 20.21], [-3.78, -0.73, 20.57], [-2.51, -1.45, 6.75], [-3.77, 0.73, 7.86], [-5.03, 1.45, 8.34], [-5.03, 1.45, 9.88], [-5.03, -0.0, 10.39], [-5.03, 0.0, 11.93], [-3.77, 0.73, 12.44], [-3.77, 0.73, 13.99], [-5.03, 1.45, 14.5], [-5.03, 1.45, 16.04], [-5.03, 0.0, 16.55], [-5.04, 0.0, 18.1], [-3.78, 0.73, 18.58], [-3.75, 0.7, 20.16], [-4.98, 1.43, 20.68], [-3.77, 0.73, 6.75], [-1.26, 0.73, 7.86], [-2.52, 1.45, 8.34], [-2.52, 1.45, 9.88], [-2.52, -0.0, 10.39], [-2.52, 0.0, 11.93], [-1.26, 0.73, 12.44], [-1.26, 0.73, 13.99], [-2.52, 1.45, 14.5], [-2.52, 1.45, 16.04], [-2.52, 0.0, 16.55], [-2.52, 0.0, 18.09], [-1.26, 0.73, 18.58], [-1.25, 0.76, 20.16], [-2.52, 1.45, 20.59], [-1.26, 0.73, 6.75], [-2.52, 2.91, 7.86], [-3.77, 3.63, 8.34], [-3.77, 3.63, 9.88], [-3.77, 2.18, 10.39], [-3.77, 2.18, 11.93], [-2.52, 2.91, 12.44], [-2.52, 2.91, 13.99], [-3.77, 3.63, 14.5], [-3.77, 3.63, 16.04], [-3.77, 2.18, 16.55], [-3.77, 2.18, 18.09], [-2.51, 2.9, 18.58], [-2.55, 2.89, 20.16], [-3.78, 3.63, 20.57], [-2.51, 2.91, 6.75], [-5.03, 2.91, 7.86], [-5.03, -2.91, 8.34], [-5.03, -2.91, 9.88], [-6.29, 2.18, 10.39], [0.0, 0.0, 11.93], [-5.03, 2.91, 12.44], [-5.03, 2.91, 13.99], [-5.03, -2.91, 14.5], [-5.03, -2.91, 16.04], [0.0, 0.0, 16.55], [-1.26, 6.53, 18.1], [-5.03, 2.89, 18.6], [-5.02, 2.92, 20.21], [-5.02, -2.91, 20.57], [-5.03, 2.91, 6.75], [-5.03, -1.45, 7.86], [-1.26, 3.63, 8.34], [-1.26, 3.63, 9.88], [-1.26, 2.18, 10.39], [-1.26, 2.18, 11.93], [-5.03, -1.45, 12.44], [-5.03, -1.45, 13.99], [-1.26, 3.63, 14.5], [-1.26, 3.63, 16.04], [-1.26, 2.18, 16.55], [-1.26, 2.18, 18.09], [-5.05, -1.45, 18.6], [-5.02, -1.47, 20.21], [-1.3, 3.6, 20.68], [-5.03, -1.45, 6.75], [-1.26, 5.08, 7.86], [-1.26, -0.73, 8.34], [-1.26, -0.73, 9.88], [-2.52, 4.36, 10.39], [-2.52, 4.36, 11.93], [-1.26, 5.09, 12.44], [-1.26, 5.09, 13.99], [-1.26, -0.73, 14.5], [-1.26, -0.73, 16.04], [-2.52, 4.36, 16.55], [-2.51, 4.36, 18.1], [-1.26, 5.09, 18.63], [-1.26, 5.08, 20.24], [-1.26, -0.67, 20.68], [-1.26, 5.08, 6.75], [-0.65, 1.81, 31.65], [-5.68, 2.54, 30.09], [-0.65, 1.81, 28.54], [-3.79, -2.18, 25.75], [-5.73, 2.58, 24.17], [-3.79, -2.18, 22.71], [-3.79, 2.9, 31.65], [-2.53, 1.45, 30.09], [-3.79, 2.9, 28.54], [-1.87, 3.16, 25.54], [-2.52, 1.45, 23.82], [-1.66, 3.38, 22.51], [-1.28, 5.08, 31.65], [-5.05, -0.73, 30.09], [-1.28, 5.08, 28.54], [-4.33, 1.16, 25.54], [-4.97, -0.7, 24.16], [-4.62, 1.24, 22.51], [-3.16, -0.37, 31.65], [-3.16, 4.72, 30.09], [-3.17, -0.37, 28.54], [-1.38, 0.02, 25.54], [-3.17, 4.64, 24.16], [-1.29, -0.26, 22.51]], "relaxed_positions_A": [[-2.52, -1.45, 7.86], [-3.77, -0.73, 8.34], [-3.77, -0.73, 9.88], [-3.77, -2.18, 10.39], [-3.77, -2.18, 11.93], [-2.52, -1.45, 12.44], [-2.52, -1.45, 13.99], [-3.77, -0.73, 14.5], [-3.77, -0.73, 16.04], [-3.77, -2.18, 16.55], [-3.78, -2.18, 18.11], [-2.51, -1.45, 18.61], [-2.53, -1.45, 20.19], [-3.78, -0.74, 20.58], [-2.51, -1.45, 6.75], [-3.77, 0.73, 7.86], [-5.03, 1.45, 8.34], [-5.03, 1.45, 9.88], [-5.03, -0.0, 10.39], [-5.03, 0.0, 11.93], [-3.77, 0.73, 12.44], [-3.77, 0.73, 13.99], [-5.03, 1.45, 14.5], [-5.03, 1.45, 16.04], [-5.03, 0.0, 16.55], [-5.03, 0.0, 18.1], [-3.77, 0.72, 18.59], [-3.75, 0.7, 20.16], [-4.98, 1.43, 20.69], [-3.77, 0.73, 6.75], [-1.26, 0.73, 7.86], [-2.52, 1.45, 8.34], [-2.52, 1.45, 9.88], [-2.52, -0.0, 10.39], [-2.52, 0.0, 11.93], [-1.26, 0.73, 12.44], [-1.26, 0.73, 13.99], [-2.52, 1.45, 14.5], [-2.52, 1.45, 16.04], [-2.52, 0.0, 16.55], [-2.51, -0.0, 18.09], [-1.25, 0.73, 18.59], [-1.25, 0.75, 20.16], [-2.51, 1.45, 20.54], [-1.26, 0.73, 6.75], [-2.52, 2.91, 7.86], [-3.77, 3.63, 8.34], [-3.77, 3.63, 9.88], [-3.77, 2.18, 10.39], [-3.77, 2.18, 11.93], [-2.52, 2.91, 12.44], [-2.52, 2.91, 13.99], [-3.77, 3.63, 14.5], [-3.77, 3.63, 16.04], [-3.77, 2.18, 16.55], [-3.78, 2.18, 18.09], [-2.52, 2.91, 18.59], [-2.55, 2.89, 20.16], [-3.78, 3.64, 20.58], [-2.51, 2.91, 6.75], [-5.03, 2.91, 7.86], [-5.03, -2.91, 8.34], [-5.03, -2.91, 9.88], [-6.29, 2.18, 10.39], [0.0, 0.0, 11.93], [-5.03, 2.91, 12.44], [-5.03, 2.91, 13.99], [-5.03, -2.91, 14.5], [-5.03, -2.91, 16.04], [0.0, 0.0, 16.55], [-1.26, 6.53, 18.1], [-5.04, 2.89, 18.6], [-5.03, 2.91, 20.19], [-5.02, -2.9, 20.58], [-5.03, 2.91, 6.75], [-5.03, -1.45, 7.86], [-1.26, 3.63, 8.34], [-1.26, 3.63, 9.88], [-1.26, 2.18, 10.39], [-1.26, 2.18, 11.93], [-5.03, -1.45, 12.44], [-5.03, -1.45, 13.99], [-1.26, 3.63, 14.5], [-1.26, 3.63, 16.04], [-1.26, 2.18, 16.55], [-1.26, 2.18, 18.09], [-5.04, -1.45, 18.61], [-5.03, -1.46, 20.19], [-1.3, 3.6, 20.69], [-5.03, -1.45, 6.75], [-1.26, 5.08, 7.86], [-1.26, -0.73, 8.34], [-1.26, -0.73, 9.88], [-2.52, 4.36, 10.39], [-2.52, 4.36, 11.93], [-1.26, 5.09, 12.44], [-1.26, 5.09, 13.99], [-1.26, -0.73, 14.5], [-1.26, -0.73, 16.04], [-2.52, 4.36, 16.55], [-2.52, 4.36, 18.1], [-1.26, 5.08, 18.64], [-1.26, 5.09, 20.26], [-1.27, -0.68, 20.69], [-1.26, 5.08, 6.75], [-0.63, 1.82, 31.67], [-5.66, 2.54, 30.12], [-0.63, 1.82, 28.57], [-3.77, -2.18, 25.73], [-5.71, 2.58, 24.16], [-3.77, -2.18, 22.64], [-3.77, 2.91, 31.67], [-2.51, 1.45, 30.12], [-3.77, 2.91, 28.57], [-1.85, 3.18, 25.57], [-2.52, 1.45, 23.87], [-1.67, 3.36, 22.55], [-1.26, 5.09, 31.67], [-5.03, -0.72, 30.12], [-1.26, 5.09, 28.57], [-4.35, 1.16, 25.57], [-4.97, -0.71, 24.15], [-4.59, 1.23, 22.55], [-3.14, -0.36, 31.67], [-3.14, 4.72, 30.12], [-3.15, -0.36, 28.57], [-1.35, 0.01, 25.57], [-3.16, 4.66, 24.16], [-1.29, -0.23, 22.55]], "largest_force_eV_per_A": 0.203}, "notes_on_the_results": {"warnings": ["Alone, the slab of C has states deep in its gap, as a face that isn't fully reconstructed does. Its bare levels, the dipole and the work may therefore be far from a real surface's, and so may the line-up where the crystals hardly bond."]}, "run_times": ["structure search with the learned potential PET-MAD and D3 (129 atoms): 610 s on 16 vCPUs (AMD EPYC).", "r²SCAN+rVV10 potentials and edges of a bulk crystal in our DFT code (2 atoms): 7 s on 16 vCPUs (AMD EPYC).", "HSE06 band edges of a bulk crystal in our DFT code (2 atoms): 4 s on 16 vCPUs (AMD EPYC).", "r²SCAN+rVV10 relaxation of a slab in our DFT code, 5 runs (24 to 129 atoms): 40 to 642 s each on 16 vCPUs (AMD EPYC).", "r²SCAN+rVV10 single point of a slab in our DFT code, 3 runs (24 to 129 atoms): 15 to 106 s each on 16 vCPUs (AMD EPYC)."]}